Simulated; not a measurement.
{"material": "I-42m Zr₃GeO₈(001) on I4/mmm SrO₂(001)", "family": "junctions of semiconductors and insulators", "design": {"substrate": "SrO2", "film": "Zr3GeO8", "fit": 1}, "method": "One abrupt interface between two stoichiometric slabs in vacuum, at 0 K, with the film strained to the substrate. Indices are on the axes of each space group's standard setting. Each crystal was relaxed beforehand in r²SCAN+rVV10 in VASP. The learned potential PET-MAD ranked its faces and endings, and with D3 chose the arrangement, and but for magnetic metals and some other magnets set the film's thinning and inner displacements and each slab's far face, which DFT holds as they are. r²SCAN+rVV10 in our DFT code (PAW, 480 eV, dipole correction) relaxed up to 6 Å on each side of the interface, and the same atoms of each slab alone, for up to three pairs of endings. The values are those of the pair with the highest work of separation less the cost of its two cuts, which is the potential's less what the bare slabs gain in DFT. Band edges are those of the unstrained bulk crystals in HSE06, plus any spin–orbit shift from r²SCAN in VASP, lined up by the atoms' potentials in each slab's middle, and followed to the interface along any field there.", "check_against_measurements": {"summary": "The valence offsets were compared with published measurements on 103 pairs, whatever face was measured, and the conduction offsets on 40, many of them derived from measured gaps. They were 0.91 and 0.93 eV off (root mean square). Half of the valence offsets were within 0.38 eV, but 19 missed by over 1 eV, and the worst by 3.9 eV. Sorted afterwards, those with a face that is said to be made neutral by a partly filled plane, or with a warning of a field, did no better than predicting no change, and those with a gap of over 6 eV were about 1.2 eV off. The work and the dipole are unchecked. About a fifth of the library was added after this comparison: most of its magnets, ordered alloys and semimetals, every crystal of over 24 atoms, and those with Pr, Nd or a noble gas.", "properties": {"valence offset": {"bar": "missed, with a mean error in a change of 0.92 eV, against a bar of 0.35 and 1.76 for predicting no change", "least_change_taken_as_resolved": "0.95 eV"}, "conduction offset": {"bar": "missed, with a mean error in a change of 0.70 eV, against a bar of 0.35 and 1.42 for predicting no change", "least_change_taken_as_resolved": "0.95 eV"}}}, "known_limit": "Our DFT code often warns that a k-mesh, which is shifted off Γ, lacks the crystal's symmetry. For 107 bulk crystals with that warning, the HSE06 gaps were within 0.1 eV of VASP's. Its effect on the slabs is untested.", "warnings": ["Nothing tests how far the two crystals would react in time, or whether this interface could be grown. Other faces, endings or oxygen contents can give very different values."], "substrate": {"formula": "SrO2", "space_group": "I4/mmm", "lattice_lengths_A": [3.532, 3.532, 6.64], "face": "(001)", "cells_in_the_ending": 1, "outer_planes_before_relaxing": "O, Sr at 0.7 Å, O at 1.5 Å", "on_the_relaxed_bare_face": "each element's outermost atom lies at a depth of 0.0 Å for O and 0.8 Å for Sr", "hse06_gap_eV": 4.7, "r2scan_rvv10_gap_without_spin_orbit_coupling_eV": 3.46, "spin_orbit_coupling_included": true, "bare_ionisation_energy_eV": 5.97, "bare_electron_affinity_eV": 1.27}, "film": {"formula": "Zr3GeO8", "space_group": "I-42m", "lattice_lengths_A": [5.009, 5.009, 10.454], "face": "(001)", "cells_in_the_ending": 1, "outer_planes_before_relaxing": "O₂, ZrGe at 0.9 Å, O₂ at 1.9 Å, O₂ at 2.6 Å", "on_the_relaxed_bare_face": "each element's outermost atom lies at a depth of 0.0 Å for O, 0.7 Å for Ge and 0.9 Å for Zr", "note": "The lattice lengths are the unstrained crystal's, and the bare levels the strained film's.", "hse06_gap_eV": 5.72, "r2scan_rvv10_gap_without_spin_orbit_coupling_eV": 4.58, "spin_orbit_coupling_included": true, "bare_ionisation_energy_eV": 8.64, "bare_electron_affinity_eV": 2.93}, "fit": "1 cell of Zr₃GeO₈(001) on 2 of SrO₂(001), with [100] along [110], in 24.9 Å² and 84 atoms; the film is strained by −0.3% and −0.3% in the plane and +0.4% along its normal", "values": {"valence_offset_eV": -1.76, "conduction_offset_eV": -0.75, "work_of_separation_J_per_m2": 1.05, "shortest_distance_across_A": 2.49, "interface_dipole_eV": 0.91, "alignment": "staggered (type II), with the lower conduction edge in Zr₃GeO₈ and the higher valence edge in SrO₂"}, "standard_errors": {"work_of_separation_J_per_m2": 0.01, "valence_offset_eV": 0.13, "conduction_offset_eV": 0.13, "interface_dipole_eV": 0.05}, "definitions": {"valence_offset_eV": "The film's valence edge less the substrate's.", "conduction_offset_eV": "The film's conduction edge less the substrate's.", "work_of_separation_J_per_m2": "The energy to part the interface into two relaxed slabs, with the film still strained.", "shortest_distance_across_A": "The shortest distance between an atom of the substrate and one of the film.", "interface_dipole_eV": "How far joining raises the film's levels against the substrate's, from where a common vacuum level puts them.", "standard_errors": "Rough allowances for tied endings, a field in a slab, charge in r²SCAN's bands or a semimetal's gap on the k-mesh. They aren't statistical, and leave out the method's own error."}, "search": ["the learned potential PET-MAD, with D3's dispersion, relaxed 32 placings of 2 pairs of endings, and has a work of separation of 1.04 J/m² for this one", "SrO₂ ends, before relaxing and in one cell of its face, in O, Sr at 0.7 Å, O at 1.5 Å", "Zr₃GeO₈ ends, before relaxing and in one cell of its face, in O₂, ZrGe at 0.9 Å, O₂ at 1.9 Å, O₂ at 2.6 Å"], "other_endings": ["in the same DFT with Zr₃GeO₈ ending in O₂, Zr₂ at 1.0 Å, O₂ at 1.9 Å, O₂ at 2.6 Å, which ranks 0.02 J/m² behind: valence offset −2.02 eV, conduction offset −1.01 eV, dipole +0.82 eV and work of separation 1.03 J/m², with a bare ionisation energy of 8.81 eV for Zr₃GeO₈ and O–Sr nearest across (its joined cell's furthest atom, of O, moved 0.25 Å)", "another pair of endings ties with the first, in this ranking or in the potential's alone, so its values could have come first"], "bonding": "shortest distance across 2.49 Å (O–Sr, the film's atom first); contacts within 1.17 times their covalent radii and 0.7 Å of both atoms' shortest: O–Sr 8.0 per nm² at 2.49 Å", "structure": {"cell_A": [[3.532, 3.532, 0.0], [-3.532, 3.532, 0.0], [0.0, 0.0, 53.76]], "symbols": "O Sr O O Sr O O Sr O O Sr O O Sr O O Sr O O Sr O O Sr O O Sr O O Sr O O Sr O O Sr O O O Zr Zr O O O O Zr Ge O O O O Zr Zr O O O O Zr Ge O O O O Zr Zr O O O O Zr Ge O O O O Zr Zr O O O O Zr Ge O O", "substrate_atoms": 36, "positions_from_the_learned_potential_A": [[-0.0, 7.06, 6.83], [-1.77, 5.29, 7.62], [-0.0, 7.06, 8.33], [1.76, 1.77, 10.18], [3.53, 3.53, 10.93], [1.77, 1.77, 11.67], [0.0, 0.0, 13.49], [1.77, 1.77, 14.24], [0.0, 0.0, 14.99], [1.77, 1.77, 16.81], [0.0, 0.0, 17.56], [1.77, 1.77, 18.31], [0.0, 0.0, 20.13], [-1.76, 5.3, 20.91], [0.01, 0.01, 21.62], [-1.73, 5.31, 23.49], [-0.01, 0.03, 24.22], [-1.73, 5.31, 24.98], [-0.0, 3.52, 6.83], [1.76, 5.29, 7.62], [-0.0, 3.53, 8.33], [1.76, 5.3, 10.18], [-0.0, 3.53, 10.93], [1.77, 5.3, 11.67], [0.0, 3.53, 13.49], [1.77, 5.3, 14.24], [0.0, 3.53, 14.99], [1.77, 5.3, 16.81], [0.0, 3.53, 17.56], [1.77, 5.3, 18.31], [0.0, 3.53, 20.13], [-1.77, 1.77, 20.91], [0.01, 3.52, 21.62], [1.72, 5.31, 23.48], [-0.0, 3.52, 24.23], [1.74, 5.31, 24.98], [-1.9, 1.99, 46.93], [1.87, 1.98, 46.93], [-1.78, 3.75, 45.97], [1.75, 3.75, 45.97], [-0.01, 0.57, 45.07], [-0.01, 3.39, 45.07], [1.5, 5.51, 44.25], [-1.53, 5.51, 44.25], [-0.01, 1.98, 43.36], [-0.01, 5.51, 43.34], [-0.01, 3.99, 42.42], [-0.02, 7.03, 42.42], [1.37, 1.98, 41.68], [-1.4, 1.98, 41.68], [1.75, 3.74, 40.73], [-1.78, 3.74, 40.72], [-0.01, 4.12, 39.77], [-0.01, 6.89, 39.77], [1.5, 1.98, 39.04], [-1.52, 1.96, 39.04], [-0.01, 5.51, 38.1], [-0.01, 1.98, 38.1], [-0.0, 0.47, 37.16], [-0.03, 3.48, 37.16], [1.37, 5.51, 36.43], [-1.4, 5.51, 36.43], [-1.78, 3.74, 35.48], [1.75, 3.74, 35.48], [-0.01, 0.58, 34.52], [-0.01, 3.36, 34.52], [1.5, 5.52, 33.8], [-1.52, 5.49, 33.8], [-0.01, 1.98, 32.86], [-0.01, 5.51, 32.86], [-0.0, 4.0, 31.92], [-0.02, 7.02, 31.92], [1.36, 1.96, 31.15], [-1.39, 1.97, 31.15], [1.77, 3.74, 30.24], [-1.8, 3.74, 30.23], [-0.01, 3.97, 29.31], [-0.02, 6.72, 29.34], [1.52, 1.76, 28.39], [-1.54, 1.76, 28.39], [-0.01, 5.32, 27.66], [-0.01, 1.78, 27.46], [-0.01, 0.15, 26.74], [-0.01, 3.41, 26.74]], "relaxed_positions_A": [[-0.0, 7.06, 6.83], [-1.77, 5.29, 7.62], [-0.0, 7.06, 8.33], [1.76, 1.77, 10.18], [3.53, 3.53, 10.93], [1.77, 1.77, 11.67], [0.0, 0.0, 13.49], [1.77, 1.77, 14.24], [0.0, 0.0, 14.99], [1.77, 1.77, 16.81], [0.0, 0.0, 17.56], [1.77, 1.77, 18.31], [0.0, 0.0, 20.13], [-1.76, 5.3, 20.88], [0.0, 0.02, 21.62], [-1.72, 5.31, 23.51], [-0.0, 0.03, 24.18], [-1.71, 5.31, 25.01], [-0.0, 3.52, 6.83], [1.76, 5.29, 7.62], [-0.0, 3.53, 8.33], [1.76, 5.3, 10.18], [-0.0, 3.53, 10.93], [1.77, 5.3, 11.67], [0.0, 3.53, 13.49], [1.77, 5.3, 14.24], [0.0, 3.53, 14.99], [1.77, 5.3, 16.81], [0.0, 3.53, 17.56], [1.77, 5.3, 18.31], [0.0, 3.53, 20.13], [-1.77, 1.77, 20.88], [0.0, 3.52, 21.62], [1.72, 5.31, 23.51], [-0.0, 3.52, 24.18], [1.71, 5.31, 25.01], [-1.89, 1.96, 46.83], [1.88, 1.96, 46.83], [-1.77, 3.73, 45.87], [1.76, 3.73, 45.87], [-0.01, 0.54, 44.97], [-0.01, 3.37, 44.97], [1.51, 5.49, 44.15], [-1.53, 5.48, 44.15], [-0.01, 1.95, 43.26], [-0.01, 5.48, 43.24], [-0.01, 3.96, 42.32], [-0.02, 7.0, 42.32], [1.38, 1.95, 41.58], [-1.4, 1.95, 41.58], [1.76, 3.72, 40.63], [-1.77, 3.72, 40.62], [-0.01, 4.09, 39.67], [-0.01, 6.87, 39.67], [1.5, 1.96, 38.94], [-1.52, 1.94, 38.94], [-0.01, 5.48, 38.0], [-0.01, 1.95, 38.0], [0.0, 0.44, 37.06], [-0.02, 3.46, 37.06], [1.38, 5.48, 36.33], [-1.4, 5.49, 36.33], [-1.77, 3.72, 35.38], [1.76, 3.72, 35.38], [-0.01, 0.56, 34.42], [-0.01, 3.34, 34.42], [1.5, 5.49, 33.69], [-1.52, 5.47, 33.69], [-0.01, 1.95, 32.75], [-0.01, 5.48, 32.75], [0.0, 3.97, 31.83], [-0.01, 7.0, 31.84], [1.37, 1.94, 31.06], [-1.39, 1.94, 31.06], [1.78, 3.71, 30.13], [-1.79, 3.71, 30.12], [-0.01, 3.98, 29.22], [-0.01, 6.7, 29.25], [1.52, 1.76, 28.31], [-1.53, 1.77, 28.31], [-0.01, 5.32, 27.54], [-0.01, 1.78, 27.36], [-0.01, 0.15, 26.67], [-0.0, 3.41, 26.67]], "largest_force_eV_per_A": 0.052}, "run_times": ["structure search with the learned potential PET-MAD and D3 (84 atoms): 160 s on 16 vCPUs (Intel Xeon).", "r²SCAN+rVV10 potentials and edges of a bulk crystal in our DFT code, 2 runs (3 to 12 atoms): 7 to 9 s each on 16 vCPUs (Intel Xeon).", "HSE06 band edges of a bulk crystal in our DFT code, 2 runs (3 to 12 atoms): 8 to 13 s each on 16 vCPUs (AMD EPYC, Intel Xeon).", "r²SCAN+rVV10 relaxation of a slab in our DFT code, 5 runs (36 to 84 atoms): 50 to 341 s each on 16 vCPUs (AMD EPYC, Intel Xeon).", "r²SCAN+rVV10 single point of a slab in our DFT code, 5 runs (36 to 84 atoms): 14 to 70 s each on 16 vCPUs (AMD EPYC, Intel Xeon)."]}